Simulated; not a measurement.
{"reaction": "RuOF4 + Al(CH3)3 → RuO(CH3)F3 + Al(CH3)2F", "what": "Exchange of ligands in the gas: F on Ru changes places with CH3 on the Al of Al(CH3)3.", "about": "One reaction of two uncharged molecules in the gas. The first is a precursor for atomic layer or chemical vapour deposition, a fragment of one or the product of its earlier exchanges, and the other a co-reactant, etchant, by-product or radical that it may meet. Such reactions run where doses overlap, and are only analogues of those on a surface. The reaction was listed by rule, so the same pair may react faster in another way, and its molecules may never have been made. Each is taken as a monomer, though some, such as BH3 and many of Al's, dimerise. Formulas show which atoms are joined, and no multiple bonds.", "method": {"program": "PySCF 2.15.1, in Gaussian basis sets with density fitting. Elements beyond Kr have scalar-relativistic core potentials, and lighter ones no relativity.", "search": "The learned potential OrbMol-v2 searched each molecule's shapes, conformers and spins. It sought the path from random guesses with the bonds half made, and by drawing the free molecules together, and followed each saddle down on both sides. Isomers of one complex are taken to interconvert freely.", "structures": "The lowest few forms of each molecule and the lowest path's saddles were relaxed in ωB97X-D3(BJ), in def2-TZVP with def2-SVP on C and H. So were that path's intermediates, and the reactants' complex and the deepest one where the potential binds them by over 34 kJ/mol, in one whole spin. That functional also gave the harmonic vibrations (by finite differences), the dipoles, the Mayer bond orders and the Hirshfeld charges, whose free atoms are spherical, spin-restricted Hartree–Fock ones. A structure that is marked as repeated is ωB97X-V's instead, as are its vibrations.", "energies": "Single points on those structures in def2-TZVPD, with no counterpoise correction. ωB97M-V is the main method, and each molecule has the spin that is lowest in it. Open shells are unrestricted, and so is a singlet saddle, pair's complex or molecule with a partly filled d shell, where ωB97X-D3(BJ) finds that lower. Those states were tested for stability only in that functional, from which the others start. The d⁰ molecules of Cr, Ru and Os were tested too, unless a doubt says otherwise, but are taken as open shells only where all four functionals prefer that by 8 kJ/mol or more, since exact exchange favours it. Other singlet molecules are restricted and untested. r²SCAN has no exact exchange, and usually puts barriers too low. Spin–orbit coupling is left out, but for the levels of free O, OH and halogen atoms, which are from separate first-order PBE0 runs in our DFT code.", "CCSD(T)": "On restricted Hartree–Fock orbitals with a frozen core, in def2-TZVPP, plus MP2's change on going to def2-QZVPP. It isn't extrapolated to a complete basis. Transition metals' outer s and p shells, and the d shells of Ga to Br and In to I, are correlated in these valence bases with no counterpoise correction, which overbinds their saddles and complexes (by up to 26 kJ/mol, or 39%, in a few tests in MP2).", "thermal_terms": "Ideal gases at 1 bar, of rigid rotors with unscaled harmonic vibrations, each in one conformer. The entropy of modes under about 100 cm⁻¹ is damped by Grimme's formula. All the methods share these terms.", "rates": "Transition-state theory from the free reactants over each saddle, with Eckart's tunnelling. That is in series with their meeting, as hard spheres 5 Å across, and with the products' parting, by detailed balance with such a meeting (or for a single product, with its falling apart at kT/h). They're forward rates, in the limit of high pressure, with any complex in a steady state. An error of 10 kJ/mol changes one eightfold at 300 °C. The shared entropies' error can be tenfold too, and isn't in the spread."}, "known_errors": ["Against measurements on small molecules, ωB97M-V missed three of our five marks. Its reaction enthalpies are off by 7 kJ/mol on average (8%) in 27 cases with no transition metal, which passed, and by 20 (24%) in 14 with one, which missed. Its 16 rates of abstraction are off threefold on average, which passed. Its 12 other rates are off twentyfold, and their changes between like cases by 106%, which missed. The worst are its only two of transition metals: Ti(NMe2)4 with NH3 is ten million times too slow, for no known reason, and Fe(CO)4 with H2, which changes spin, 20,000 times too fast. Its 20 activation energies are off by 7 kJ/mol (42%), which missed. In that order CCSD(T), which lacks that Ti case, is off by 6%, 16%, elevenfold, eightfold and 21%. Four more cases have no calculated rate. Nearly all the rates are of silanes and germanes, and none is of Mo, W, Ru, Rh or Ir, nor of an exchange between centres, a silylation, an addition to an oxo or a transfer of O.", "In 47 random cases with a rate, most of them small, a separate search from other random starts gave one over ten times higher in 1 (2%), by 300,000 times, and over ten times lower in 2.", "DFT refines only the potential's lowest saddle for a stage, unless that fails. "], "molecules": {"RuOF4": {"spin": "singlet", "other_spins_over_it_kJ_mol": {"triplet": {"ωB97M-V": 39.7, "PW6B95-D3(BJ)": 29.9, "PBE0-D3(BJ)": 22.1, "r²SCAN-D4": 12.0}}, "reacting_bonds": ["Ru–F 1.83 Å, order 0.83"], "charges_e": ["Ru +1.00"], "dipole_D": 2.36, "symmetry_number": 4}, "Al(CH3)3": {"spin": "singlet", "reacting_bonds": ["Al–C 1.96 Å, order 1.05"], "dipole_D": 0.01, "symmetry_number": 6}, "RuO(CH3)F3": {"spin": "singlet", "reacting_bonds": ["Ru–C 2.02 Å, order 1.00"], "charges_e": ["Ru +0.89"], "dipole_D": 3.39, "symmetry_number": 1}, "Al(CH3)2F": {"spin": "singlet", "reacting_bonds": ["Al–F 1.67 Å, order 1.06"], "charges_e": ["Al +0.65"], "dipole_D": 1.97, "symmetry_number": 2}}, "reaction_enthalpy_at_298_K_kJ_mol": {"ωB97M-V": -241.2, "PW6B95-D3(BJ)": -240.6, "PBE0-D3(BJ)": -232.3, "r²SCAN-D4": -219.4, "CCSD(T)": -253.6, "range": "34.2 kJ/mol, 14% of their mean size", "signs": "agree"}, "of_which_zero_point_kJ_mol": 4.7, "reaction_entropy_at_298_K_J_mol_K": 15.6, "ωB97M-V_reaction_free_energy_at_1_bar_kJ_mol": {"100 °C": -247.3, "200 °C": -249.3, "300 °C": -251.4, "400 °C": -253.4}, "paths": [{"whole_spin": "singlet", "tries": 128, "path": "The lowest found. A lower one may exist.", "stages": [{"repeated": "So it was repeated in ωB97X-V, which gave any structure and vibrations here. ", "saddle_between": "the reactants' complex and the products' complex, by descents on the potential, whose saddle is like this one", "imaginary_mode_cm-1": "125i", "enthalpy_over_the_free_reactants_at_298_K_kJ_mol": {"ωB97M-V": -27.9, "PW6B95-D3(BJ)": -39.1, "PBE0-D3(BJ)": -32.9, "r²SCAN-D4": -53.6, "range": "25.7 kJ/mol, 67% of their mean size", "signs": "agree"}, "of_which_zero_point_kJ_mol": 4.2, "entropy_at_298_K_J_mol_K": -177.7, "parting": ["Ru–F 1.93 Å, order 0.58", "Al–C 2.02 Å, order 0.89"], "forming": ["Ru–C 3.00 Å, order 0.19", "Al–F 1.98 Å, order 0.31"], "charge_on_the_first_reactants_atoms_e": 0.2, "structure_Å": "Ru 0.00 0.00 0.00; F -1.09 1.33 -0.87; F -0.40 0.95 1.48; F 0.53 -1.27 1.22; F -1.31 -1.17 -0.42; O 1.20 -0.09 -1.03; Al -0.25 3.12 -0.80; C -1.39 4.10 0.44; H -2.44 4.12 0.11; H -1.38 3.67 1.46; H -1.07 5.16 0.53; C -0.21 3.51 -2.73; H 0.26 2.71 -3.32; H 0.36 4.44 -2.92; H -1.23 3.67 -3.13; C 1.57 2.56 -0.10; H 1.88 3.55 0.29; H 1.80 1.89 0.74; H 2.26 2.31 -0.92"}], "lowest_complexes_found": [{"what": "the products' complex", "enthalpy_over_the_free_reactants_at_298_K_kJ_mol": {"ωB97M-V": -344.1, "PW6B95-D3(BJ)": -338.3, "PBE0-D3(BJ)": -319.0, "r²SCAN-D4": -320.5, "range": "25.1 kJ/mol, 8% of their mean size", "signs": "agree"}, "entropy_at_298_K_J_mol_K": -169.3, "parting": ["Ru–F 2.24 Å, order 0.32", "Al–C 4.34 Å, order 0.00"], "forming": ["Ru–C 2.05 Å, order 1.01", "Al–F 1.78 Å, order 0.63"], "other_bonds_between_the_two": ["F–Al 1.87 Å, order 0.47"], "charge_on_the_first_reactants_atoms_e": -0.15}]}], "rates": {"°C": [100, 200, 300, 400], "log10_rate_constant_cm3_per_molecule_and_s": {"ωB97M-V": [-11.8, -12.3, -12.7, -12.9], "PW6B95-D3(BJ)": [-10.3, -11.1, -11.7, -12.0], "PBE0-D3(BJ)": [-11.1, -11.8, -12.2, -12.5], "r²SCAN-D4": [-9.5, -9.8, -10.4, -10.9], "range": [2.3, 2.5, 2.3, 2.0]}, "ωB97M-V_log10_chance_per_collision": [-2.2, -2.9, -3.3, -3.5], "ωB97M-V_limited_at_300_°C_by": "a saddle", "ωB97M-V_tunnelling_factor_at_the_highest_saddle": [1.0, 1.0, 1.0, 1.0]}, "doubts": ["Some of these results are doubtful; see the notes after them."], "notes_on_the_results": {"doubts": ["Its highest saddle lies below the free reactants in electronic energy, where transition-state theory overstates the rate. No barrier was sought on the way into the complex before it."]}, "run_times": ["search over shapes, conformers and spins, with the learned potential OrbMol-v2, 4 runs (6 to 13 atoms): 19 to 35 s each on 4 vCPUs (AMD EPYC).", "ωB97X-D3(BJ) relaxations and vibrations, and single points in four functionals, in PySCF (6 atoms): 3,253 s on 16 vCPUs (AMD EPYC).", "ωB97X-D3(BJ) relaxations and vibrations, and single points in four functionals, in PySCF, 2 runs (10 to 13 atoms): 127 to 320 s each on 4 vCPUs (AMD EPYC).", "ωB97X-D3(BJ) relaxations and vibrations, and single points in four functionals, in PySCF (9 atoms): 470 s on 8 vCPUs (AMD EPYC).", "search for a reaction's path, with the learned potential OrbMol-v2, 2 runs (19 atoms): 506 to 746 s each on 16 vCPUs (AMD EPYC).", "ωB97X-D3(BJ) saddle search and vibrations, and single points in four functionals, in PySCF (19 atoms): 1,704 s on 16 vCPUs (AMD EPYC).", "ωB97X-V saddle search and vibrations, and single points in four functionals, in PySCF (19 atoms): 2,440 s on 32 vCPUs (AMD EPYC).", "ωB97X-D3(BJ) relaxation of a complex, its vibrations, and single points in four functionals, in PySCF (19 atoms): 2,874 s on 16 vCPUs (Intel Xeon).", "CCSD(T) in a triple-zeta basis, and MP2 in that and a quadruple-zeta one, in PySCF, 3 runs (6 to 13 atoms): 176 to 455 s each on 8 vCPUs (AMD EPYC, Intel Xeon).", "CCSD(T) in a triple-zeta basis, and MP2 in that and a quadruple-zeta one, in PySCF (9 atoms): 792 s on 16 vCPUs (AMD EPYC)."]}